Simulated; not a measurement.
{"property": "the binding of an adsorbed atom to a step, and its effect on the step's energy", "crystal": "fcc Cu", "terrace": "(111)", "step": "the A step (close-packed, with a square microfacet)", "guest": "O", "series": ["Adsorbed atoms at the A step (close-packed, with a square microfacet) on Cu(111), by the guest", "O adsorbed at steps, by the surface and its step"], "method": "Plane-wave PAW DFT in VASP 6.6.1, in r²SCAN+rVV10, PBEsol and RPBE, with the datasets O and Cu (made for PBE), a cutoff of 400 eV and 0.3 eV of first-order Methfessel–Paxton smearing, from which the energies are extrapolated to none. In rVV10, b is 11.95. PBEsol relaxed the atoms, keeping their symmetry, until no force passed 0.020 eV/Å, with rough real-space projectors and 8 k-points in the whole zone. Each method's energy is a single point on that structure, stretched to the method's own bulk lattice, on 21 k-points in PBEsol and as dense a mesh in the others. The runs have no spin. There is no spin–orbit, zero-point or thermal term. No reconstruction was tried, though some real faces and edges have one. The slab is a (557) vicinal face of 84 atoms, about 5 layers thick with its lowest 42 atoms held, whose terraces are 12.4 Å wide. It has one guest in each 7.6 Å along the steps. All sites share that cell and k-mesh, and the single points have a dipole correction.", "definitions": "The guest was relaxed from 4 hollow, bridge and top sites in the terrace's middle, and from 7 at the step: the hollows beside its edge or its foot, which is the lower terrace's first bare row, and the edge's bridges and tops. Of those starts, 2 were stopped after at most 15 steps, while still moving and over 0.5 eV above the lowest at the same place. Starts that ended alike are listed once, and one that slid to a repeat of a terrace's site nearer to a step is left out, though it can lie lower. Up to three sites at each place, within 0.15 eV of its lowest, then had each method's single point. No vibrations were calculated, so some sites may be saddles. Sites under the surface, at kinks or in place of a host's atom weren't tried, and may lie lower. The binding is the lowest energy in the terrace's middle less the lowest at the step, so a positive one means that the guest gathers at steps. The ratio of occupancies is the Boltzmann factor of that alone, for dilute guests in equilibrium. The change in the step's energy is for moving one guest from the terraces to each 7.6 Å of step. Distances are PBEsol's, with the edge and the terrace's plane taken at the unrelaxed sites, and neighbours' coordinates are along the step, across it towards the lower terrace, and up from the terrace. A change in the work function is from the clean slab's, is converged only to about 0.04 eV, and is left out where a run's density hadn't settled enough for that.", "known_errors": "This method missed our check against 30 observations of whether a guest gathers at steps, which asked it to beat always guessing steps. The sign of r²SCAN+rVV10's binding was right in 27 of the 29 that it was run on, and PBEsol's and RPBE's in 28 of 30, exactly as many as by that guess. Every wrong sign was that of a binding within about 0.06 eV of zero, and r²SCAN+rVV10's for Fe in Pt compared unlike magnetic states. The test is weak: only two of the observed guests stay on terraces, several were seen as rows and not as single atoms, and it doesn't test the binding's size. Those counts are for our usual k-mesh. On a denser one, r²SCAN+rVV10's binding of S on Cu(100) goes from just under zero to 0.02 eV, which makes that sign wrong too. The cell's size is the largest numerical error that we found. In PBEsol tests of guests on Cu, Mo and Ru, terraces about 1.5 times as wide moved the binding by 0.01 to 0.12 eV, which is 5 to 40% of those over 0.1 eV. From five to seven layers, that of Cu in Mo ranged from 0.30 to 0.35 eV. From five to eight, that of In in Cu fell from 0.13 to 0.09 eV, though on a denser k-mesh only from 0.11 to 0.10. Denser meshes moved four guests' bindings by at most 0.02 eV (17%), but that of S on a thinner slab of Cu(100) from 0.03 to 0.06 eV. For 40 guests on Cu and Ag that we chose for their sensitivity to the mesh, one 1.4 times as dense each way as our usual one moved the bindings by a median of 0.03 eV and by at most 0.05 eV, and those over 0.1 eV by 4 to 30%. On Al, a mesh 1.7 times as dense each way as our usual one moved them by up to 0.05 eV, which took that of Ag from 0.25 to 0.20 eV (20%). Relaxing in each method moved those of In and O on Cu, which have no spin, by under 0.01 eV (5%). In r²SCAN+rVV10 it lowered that of Mo in Cu, whose moment differs between methods, by 0.03 eV (19%). Randomly moved starts found no lower site in four cases.", "binding_to_the_step_eV": {"r²SCAN+rVV10": 0.22, "PBEsol": 0.21, "RPBE": 0.2}, "lowest_at_the_step": {"r²SCAN+rVV10": "site 4, or site 3, within 0.05 eV", "PBEsol": "site 3, or site 4, within 0.05 eV", "RPBE": "site 3"}, "check_of_the_k_mesh": "On the relaxations' mesh, which is about 1.5 times as coarse each way, PBEsol's binding changes by +17 meV (8%), and its energies relative to the terrace by up to 17 meV.", "log10_of_the_ratio_of_the_best_step_site's_occupancy_to_the_best_terrace_site's": {"25 °C": {"r²SCAN+rVV10": 3.7, "PBEsol": 3.6, "RPBE": 3.3}, "200 °C": {"r²SCAN+rVV10": 2.3, "PBEsol": 2.3, "RPBE": 2.1}, "400 °C": {"r²SCAN+rVV10": 1.6, "PBEsol": 1.6, "RPBE": 1.5}}, "change_in_the_step's_energy_at_this_coverage_meV_per_ang": {"r²SCAN+rVV10": -29, "PBEsol": -28, "RPBE": -25}, "clean_step_energy_from_thicker_slabs_meV_per_ang": {"r²SCAN+rVV10": 132, "PBEsol": 125, "RPBE": 91}, "sites": [{"site": 1, "place": "on the terrace, in an fcc hollow", "nearest_atoms": "3 Cu of the terrace at 1.88 Å", "above_the_terrace's_plane_ang": 1.13, "energy_relative_to_the_lowest_on_the_terrace_eV": {"r²SCAN+rVV10": 0.0, "PBEsol": 0.0, "RPBE": 0.0}, "neighbours_from_the_guest_ang": ["Cu -1.33 -0.76 -1.09", "Cu 1.33 -0.76 -1.09", "Cu 0.00 1.52 -1.10", "Cu 0.00 -2.93 -1.18", "Cu -2.55 1.47 -1.21", "Cu 2.55 1.47 -1.21"]}, {"site": 2, "place": "on the terrace, in an hcp hollow", "nearest_atoms": "3 Cu of the terrace at 1.88 Å", "above_the_terrace's_plane_ang": 1.17, "energy_above_this_place's_lowest_in_the_relaxations_eV": {"PBEsol": 0.17}}, {"site": 3, "place": "at the step, in an hcp hollow", "nearest_atoms": "2 Cu of the edge at 1.85 Å and 1 Cu of the terrace at 1.92 Å", "beyond_the_edge_ang": -0.63, "above_the_edge_ang": 1.07, "energy_relative_to_the_lowest_on_the_terrace_eV": {"r²SCAN+rVV10": -0.21, "PBEsol": -0.21, "RPBE": -0.2}, "neighbours_from_the_guest_ang": ["Cu -1.34 0.56 -1.15", "Cu 1.34 0.56 -1.15", "Cu 0.00 -1.64 -0.99", "Cu 0.00 -0.07 -3.18", "Cu 2.55 -1.63 -1.16", "Cu -2.55 -1.63 -1.16"]}, {"site": 4, "place": "at the step", "nearest_atoms": "2 Cu of the edge at 1.93 Å and 2 Cu of the foot at 2.06 Å", "beyond_the_edge_ang": 1.27, "above_the_edge_ang": -0.4, "energy_relative_to_the_lowest_on_the_terrace_eV": {"r²SCAN+rVV10": -0.22, "PBEsol": -0.17}}, {"site": 5, "place": "at the step, in an fcc hollow", "nearest_atoms": "1 Cu of the edge at 1.87 Å and 2 Cu of the terrace at 1.89 Å", "beyond_the_edge_ang": -1.39, "above_the_edge_ang": 1.1, "energy_above_this_place's_lowest_in_the_relaxations_eV": {"PBEsol": 0.17}}, {"site": 6, "place": "at the step, in an fcc hollow", "nearest_atoms": "2 Cu of the foot at 1.92 Å and 1 Cu of the terrace at 1.96 Å", "beyond_the_edge_ang": 2.08, "above_the_edge_ang": -0.78, "energy_above_this_place's_lowest_in_the_relaxations_eV": {"PBEsol": 0.41}}, {"site": 7, "place": "at the step, in an hcp hollow", "nearest_atoms": "2 Cu of the terrace at 1.87 Å and 1 Cu of the foot at 1.91 Å", "beyond_the_edge_ang": 3.04, "above_the_edge_ang": -0.87, "energy_above_this_place's_lowest_in_the_relaxations_eV": {"PBEsol": 0.44}}], "clean_slab_in_PBEsol": {"work_function_eV": 4.79, "atom_of_the_terrace": {"neighbours_within_3.0_ang": 9, "filled_d_states'_centre_relative_to_the_Fermi_level_eV": -2.6}, "atom_of_the_foot": {"neighbours_within_3.0_ang": 10, "filled_d_states'_centre_relative_to_the_Fermi_level_eV": -2.67}, "atom_of_the_edge": {"neighbours_within_3.0_ang": 7, "filled_d_states'_centre_relative_to_the_Fermi_level_eV": -2.42}}, "bulk_lattices_ang": {"r²SCAN+rVV10": {"a": 3.571}, "PBEsol": {"a": 3.57}, "RPBE": {"a": 3.677}}, "run_times": ["r²SCAN+rVV10 fit of a bulk lattice, in VASP (1 atoms): 269 s on 16 vCPUs (AMD EPYC).", "PBEsol fit of a bulk lattice, in VASP (1 atoms): 50 s on 16 vCPUs (AMD EPYC).", "RPBE fit of a bulk lattice, in VASP (1 atoms): 55 s on 16 vCPUs (AMD EPYC).", "PBEsol relaxation of a slab, in VASP (28 atoms): 550 s on 16 vCPUs (AMD EPYC).", "PBEsol relaxation of a slab, in VASP, 9 runs (85 atoms): 1,174 to 4,410 s each on 32 vCPUs (AMD EPYC, Intel Xeon).", "PBEsol relaxation of a slab, in VASP, which ended unfinished, 4 runs (85 atoms): 1,691 to 2,063 s each on 32 vCPUs (AMD EPYC, Intel Xeon).", "PBEsol single point of a slab, in VASP, 5 runs (84 to 85 atoms): 830 to 1,057 s each on 32 vCPUs (AMD EPYC, Intel Xeon).", "r²SCAN+rVV10 single point of a slab, in VASP, 3 runs (85 atoms): 1,617 to 2,255 s each on 32 vCPUs (AMD EPYC).", "RPBE single point of a slab, in VASP, 3 runs (85 atoms): 1,373 to 1,449 s each on 32 vCPUs (AMD EPYC)."]}